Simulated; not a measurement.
{"material": "Fm-3m Al(111) on Pbcm TlF(100)", "family": "metals on semiconductors and insulators", "design": {"substrate": "TlF", "film": "Al", "fit": 1}, "method": "One abrupt interface between two stoichiometric slabs in vacuum, at 0 K, with the film strained to the substrate. Indices are on the axes of each space group's standard setting. Each crystal was relaxed beforehand in r²SCAN+rVV10 in VASP. The learned potential PET-MAD ranked its faces and endings, and with D3 chose the arrangement, and but for magnetic metals and some other magnets set the film's thinning and inner displacements and each slab's far face, which DFT holds as they are. r²SCAN+rVV10 in our DFT code (PAW, 480 eV, dipole correction) relaxed up to 6 Å on each side of the interface, and the same atoms of each slab alone, for up to three pairs of endings. The values are those of the pair with the highest work of separation less the cost of its two cuts, which is the potential's less what the bare slabs gain in DFT. Band edges are those of the unstrained bulk crystals in HSE06, plus any spin–orbit shift from r²SCAN in VASP, lined up by the atoms' potentials in each slab's middle, and followed to the interface along any field there.", "check_against_measurements": {"summary": "The barriers were compared with published measurements on 249 pairs, whatever face was measured and with a pair's two barriers related by its measured gap, and were 0.45 eV off for electrons and 0.53 for holes (root mean square), with the largest misses on wide gaps. Their differences between two substrates under one metal beat predicting none, though for electrons only narrowly without the gaps of over 5 eV, but those between two metals on one substrate didn't: they were 0.44 eV off against 0.38, though 70% of those measured at 0.2 eV or more had the right sign. The works were compared with those of 62 pairs, mostly from liquid drops on ceramics or glass and then raised by 28% (the median by which the solid metals' calculated surface energies exceed their liquids' measured surface tensions), and were 0.76 J/m² too high on average, most of all on nitrides, SiC and diamond, and their differences were worse than predicting none (1.04 against 0.54 J/m²). The dipole is unchecked. Where two metals' barriers were calculated to differ by 0.65 eV or more, the measured difference was typically a third of that, so a ranking of metals is the calculation's, and may not hold in real contacts. The 25 electron barriers that were calculated at 0.6 eV or less, with 1.5 eV or more for holes, were 0.5 eV too low on average. About a fifth of the library was added after this comparison: most of its magnets, ordered alloys and semimetals, every crystal of over 24 atoms, and those with Pr, Nd or a noble gas. Eleven electron barriers with those metals, seven of them Cr's, were then 0.77 eV off, or 0.43 without Cr on BN, which was 2.2 eV too low. Three more were stopped unfinished.", "properties": {"electron barrier": {"bar": "missed, with an error in a change of substrate of 0.63 eV, against a bar of 0.40 and 1.31 for predicting no change", "least_change_taken_as_resolved": "0.65 eV"}, "hole barrier": {"bar": "missed, with an error in a change of substrate of 0.80 eV, against a bar of 0.40 and 1.71 for predicting no change", "least_change_taken_as_resolved": "0.8 eV"}}, "failed": {"a barrier's change between two metals on one substrate": "an error of 0.44 eV, against a bar of 0.40 and 0.38 for predicting no change", "work of separation": "an error in a change of 1.04 J/m², against a bar of 0.45 and 0.54 for predicting no change"}}, "known_limit": "Against measurements of liquid metals on crystals with a gap, this method's works of separation did worse than predicting no change. They are those of ideal, clean faces, and can be many times the measured ones, above all on diamond, SiC and nitrides.", "warnings": ["Nothing tests how far the two crystals would react in time, or whether this interface could be grown. Other faces, endings or oxygen contents can give very different values."], "substrate": {"formula": "TlF", "space_group": "Pbcm", "lattice_lengths_A": [6.046, 5.356, 5.044], "face": "(100)", "cells_in_the_ending": 1, "outer_planes_before_relaxing": "Tl₂, F₂ at 0.8 Å, F₂ at 2.4 Å", "on_the_relaxed_bare_face": "each element's outermost atom lies at a depth of 0.0 Å for Tl and 0.8 Å for F", "hse06_gap_eV": 3.49, "r2scan_rvv10_gap_without_spin_orbit_coupling_eV": 3.12, "spin_orbit_coupling_included": true, "bare_ionisation_energy_eV": 6.1, "bare_electron_affinity_eV": 2.6}, "film": {"formula": "Al", "space_group": "Fm-3m", "lattice_lengths_A": [3.978, 3.978, 3.978], "face": "(111)", "cells_in_the_ending": 1, "outer_planes_before_relaxing": "Al, Al at 2.3 Å", "note": "The lattice lengths are the unstrained crystal's, and the bare levels the strained film's.", "bare_work_function_eV": 4.09}, "fit": "4 cells of Al(111) on 1 of TlF(100), with [1-21] along [001], in 27.0 Å² and 48 atoms; the film is strained by +3.5% and −4.8% in the plane and +0.9% along its normal", "values": {"electron_barrier_eV": 1.03, "hole_barrier_eV": 2.46, "work_of_separation_J_per_m2": 0.37, "shortest_distance_across_A": 3.22, "interface_dipole_eV": 0.45}, "standard_errors": {}, "definitions": {"electron_barrier_eV": "The substrate's conduction edge less the Fermi level.", "hole_barrier_eV": "The Fermi level less the substrate's valence edge.", "work_of_separation_J_per_m2": "The energy to part the interface into two relaxed slabs, with the film still strained.", "shortest_distance_across_A": "The shortest distance between an atom of the substrate and one of the film.", "interface_dipole_eV": "How far joining raises the film's levels against the substrate's, from where a common vacuum level puts them."}, "search": ["the learned potential PET-MAD, with D3's dispersion, relaxed 32 placings, and has a work of separation of 0.45 J/m² for this one", "TlF ends, before relaxing and in one cell of its face, in Tl₂, F₂ at 0.8 Å, F₂ at 2.4 Å"], "other_endings": [], "bonding": "shortest distance across 3.22 Å (Al–Tl, the film's atom first); contacts within 1.17 times their covalent radii and 0.7 Å of both atoms' shortest: none", "structure": {"cell_A": [[5.044, 0.0, 0.0], [0.0, 5.356, 0.0], [0.0, 0.0, 43.2]], "symbols": "Tl Tl F F F F Tl Tl Tl Tl F F F F Tl Tl Tl Tl F F F F Tl Tl Al Al Al Al Al Al Al Al Al Al Al Al Al Al Al Al Al Al Al Al Al Al Al Al", "substrate_atoms": 24, "positions_from_the_learned_potential_A": [[1.26, 2.63, 6.63], [3.78, 0.07, 6.62], [1.27, 5.04, 7.38], [3.79, 3.02, 7.38], [3.78, 0.34, 9.05], [1.26, 2.35, 9.05], [3.78, 2.74, 9.8], [1.26, 5.29, 9.8], [1.26, 2.61, 12.72], [3.78, 0.07, 12.72], [1.26, 5.02, 13.47], [3.78, 3.01, 13.47], [3.78, 0.34, 15.14], [1.26, 2.34, 15.14], [3.78, 2.75, 15.89], [1.26, 5.29, 15.89], [1.26, 2.59, 18.8], [3.78, 0.07, 18.79], [1.26, 5.01, 19.53], [3.78, 3.0, 19.53], [3.78, 0.34, 21.24], [1.26, 2.32, 21.25], [3.78, 2.76, 21.96], [1.26, 5.25, 21.96], [4.43, 1.99, 36.58], [0.25, 0.66, 34.25], [3.67, 0.67, 31.94], [4.51, 2.01, 29.62], [0.36, 0.66, 27.32], [3.77, 0.67, 25.01], [4.43, 4.67, 36.58], [0.25, 3.34, 34.25], [3.67, 3.34, 31.94], [4.51, 4.68, 29.62], [0.36, 3.34, 27.33], [3.77, 3.36, 24.99], [1.91, 3.33, 36.58], [2.78, 2.0, 34.25], [1.15, 2.01, 31.94], [1.99, 3.34, 29.62], [2.88, 2.01, 27.32], [1.25, 2.0, 25.01], [1.91, 0.65, 36.58], [2.78, 4.68, 34.25], [1.15, 4.68, 31.94], [1.99, 0.67, 29.62], [2.88, 4.68, 27.33], [1.25, 4.67, 24.98]], "relaxed_positions_A": [[1.26, 2.63, 6.63], [3.78, 0.07, 6.62], [1.27, 5.04, 7.38], [3.79, 3.02, 7.38], [3.78, 0.34, 9.05], [1.26, 2.35, 9.05], [3.78, 2.74, 9.8], [1.26, 5.29, 9.8], [1.26, 2.61, 12.72], [3.78, 0.07, 12.72], [1.26, 5.02, 13.47], [3.78, 3.01, 13.47], [3.78, 0.34, 15.14], [1.26, 2.34, 15.14], [3.78, 2.75, 15.89], [1.26, 5.29, 15.89], [1.25, 2.59, 18.75], [3.78, 0.08, 18.75], [1.26, 4.99, 19.48], [3.78, 3.03, 19.48], [3.77, 0.38, 21.17], [1.24, 2.28, 21.17], [3.76, 2.77, 21.89], [1.24, 5.25, 21.89], [4.48, 1.99, 36.61], [0.31, 0.66, 34.28], [3.73, 0.67, 31.97], [4.57, 2.01, 29.66], [0.39, 0.66, 27.4], [3.76, 0.66, 25.08], [4.48, 4.67, 36.61], [0.31, 3.34, 34.28], [3.73, 3.34, 31.97], [4.57, 4.68, 29.66], [0.4, 3.34, 27.4], [3.76, 3.34, 25.06], [1.96, 3.33, 36.61], [2.83, 2.0, 34.28], [1.2, 2.01, 31.97], [2.05, 3.34, 29.66], [2.92, 2.01, 27.4], [1.24, 2.01, 25.08], [1.96, 0.65, 36.61], [2.83, 4.68, 34.28], [1.2, 4.68, 31.97], [2.05, 0.67, 29.66], [2.92, 4.68, 27.4], [1.24, 4.68, 25.06]], "largest_force_eV_per_A": 0.015}, "run_times": ["structure search with the learned potential PET-MAD and D3 (48 atoms): 60 s on 16 vCPUs (Intel Xeon).", "r²SCAN+rVV10 potentials and edges of a bulk crystal in our DFT code (8 atoms): 4 s on 16 vCPUs (AMD EPYC).", "HSE06 band edges of a bulk crystal in our DFT code (8 atoms): 8 s on 16 vCPUs (AMD EPYC).", "r²SCAN+rVV10 relaxation of a slab in our DFT code, 3 runs (24 to 48 atoms): 19 to 93 s each on 16 vCPUs (AMD EPYC).", "r²SCAN+rVV10 single point of a slab in our DFT code, 3 runs (24 to 48 atoms): 8 to 54 s each on 16 vCPUs (AMD EPYC)."]}